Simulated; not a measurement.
{"formula": "Ca2Ni4Ge3", "space_group": "Cmce", "property": "orbital make-up of the electronic states", "method": {"name": "r²SCAN, with Löwdin's projections of the states", "program": "our DFT code", "known_error": "In our tests on 61 crystals, our DFT code and VASP agreed within 0.05 eV on a centre and 1 point on a share nine times in ten, but another choice of orbitals often changes a share by 10 to 60% of itself, and typically moves a centre by 0.1 eV, or by 0.3 for an early metal's d and 0.7 for a metal's p."}, "notes": ["Our DFT code projects the states on free atoms' orbitals, made orthogonal by Löwdin's method, and our own script averages over energy, so counts and shares are approximate.", "A shell's centre is the mean energy of the middle 80% of its filled states, over all its element's atoms, and its marks are the means around their 10% and 90% points. Its count includes its share of the bonds, so a formally empty shell has one too.", "Energies are from the Fermi level, and states are counted down to −12 eV, or −17 for Ge 4s and Ge 4p. A shell may have gaps between its marks, so its centre is a mean and needn't be a level. Weight in a distant band can pull a mark far out, and the centre too.", "Densities of states are of both spins, and are converged to about 5%, except beside narrow peaks and in dips. Those at the Fermi level are averaged over about 0.1 eV, so beside a steep edge they take in its tail.", "The rest of the states lies in shells that aren't named, such as most elements' outer s, or in no orbital, as between the atoms. Most metals' empty p shells aren't projected on, so their neighbours' counts and shares take in part of that weight.", "The empty d shell of Ca is projected on for the shares, and not for the counts.", "The d shell of Ca is wide enough to take in part of the neighbours' states, so its weight at the Fermi level can be too high."], "values": {"filled_shells": {"Ni 3d": {"electrons_per_atom": 9.0, "centre_eV": -1.95, "lower_mark_eV": -3.3, "upper_mark_eV": -0.9}, "Ge 4s": {"electrons_per_atom": 1.5, "centre_eV": -9.08, "lower_mark_eV": -11.2, "upper_mark_eV": -4.1}, "Ge 4p": {"electrons_per_atom": 3.3, "centre_eV": -3.51, "lower_mark_eV": -6.4, "upper_mark_eV": -0.8}}, "states_at_the_fermi_level_per_eV_per_atom": 0.54, "mean_states_per_eV_per_atom_in_ranges_from_the_fermi_level": {"−1.5 to 0 eV": 0.93, "−0.3 to 0 eV": 0.55, "0 to 0.3 eV": 0.47, "0 to 1.5 eV": 0.42}, "shares_at_the_fermi_level_percent": {"Ni 3d": 51, "Ge 4p": 25, "Ca 3d": 11, "Ge 4s": 3, "the rest": 9}, "states_at_the_fermi_level_per_eV_per_atom_of_its_element": {"Ca 3d": 0.27, "Ni 3d": 0.63, "Ge 4s": 0.056, "Ge 4p": 0.41}}, "structure": {"cell": {"a": 5.453, "b": 14.658, "c": 6.949}, "sites": [["Ca", "8f", 0, 0.1018, 0.4079], ["Ni", "8e", 0.25, 0.4254, 0.25], ["Ni", "8f", 0, 0.1752, 0.0039], ["Ge", "4a", 0, 0, 0], ["Ge", "8e", 0.25, 0.2627, 0.25]], "relaxed_in": "r²SCAN", "starting_structure": "a guess, made by putting other elements into a known structure and scaling its cell"}, "ground_state": {"method": "r²SCAN", "program": "our DFT code", "energy_above_hull_meV_per_atom": 108, "magnetic_order": "none"}, "notes_on_the_results": {"notes": ["Within 1.5 eV of the Fermi level the density of states, per eV and atom and averaged over about 0.1 eV, is highest (2.63) at the lower end of that range. Within 1.5 eV of the Fermi level it is lowest (0.35) at the upper end of that range."]}, "run_times": {"this_property": ["Our DFT code, r²SCAN single point with density of states, 2 runs (18 atoms, 245 k-points, 1,690-point k-mesh for the density of states): 2.2 to 2.7 min each on 16 vCPUs (Intel Xeon).", "Of these, the runs added for the analysis of the shells (methods run: r²SCAN) used 43 vCPU-minutes.", "Of these, the runs added for the analysis of the Fermi level (methods run: r²SCAN) used 36 vCPU-minutes.", "A calculation may also rest on runs that weren't added for it."]}}